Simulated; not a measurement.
{"film": "amorphous InGaZnO₄ (cooled at 270 K/ps)", "defect": "an added N₂ molecule", "series": "N₂ molecules in amorphous InGaZnO₄ (cooled at 270 K/ps), from site to site", "method": "Plane-wave PAW DFT in our DFT code, at the one k-point (¼, ¼, ¼) and at the film's own fixed lattice. r²SCAN found the structures, with the middle of a smooth cutoff at 330 eV in the searches and then at 540 eV. HSE06, DD-PBE0 and HISS are single points at those structures, at 510 eV. DD-PBE0 has 1/ε∞ = 0.279 of exact exchange, by the film's calculated ε∞, and HISS is a double range-separated hybrid. An even number of electrons was relaxed without spin, and then tested for a lower magnetic state in r²SCAN, but not in the hybrids. \"HSE06, relaxed\" is no single point, but has each structure converged again in HSE06. At each charge DFT relaxed starting structures about the site. Where a first round of those gave a form of the wanted sort, with an even number of electrons, a learned potential proposed more. The lowest form of that sort was taken, which needn't be the lowest in the cell. Where hops were searched, it then settled, step by step, into any lower minimum that it reaches with its charge kept, either over less than 0.2 eV or, if that minimum is no hop away, by a way no higher than its lowest hop. The film wasn't annealed about it. Only whole, neutral N₂ was searched. The first starts lay within about 3.5 Å of the chosen O, and were followed wherever they relaxed to. No dispersion correction was added, which would lower a molecule's energy in the film. Its turning and rattling are treated as harmonic vibrations, which is crude in a wide void. A formation energy counts from the free molecule at rest. The edges are from a 2×2×2 mesh through Γ. Electrons that spread over more than a quarter of the atoms are the band's, and give no value. Atoms' charges and spins, lengths and harmonic wavenumbers are r²SCAN's, the last with all but the defect's own atoms held. A free energy adds the ideal gases, those atoms' modes and an O₂'s spin states, less the chosen O's three modes for each O of the film that those atoms include or replace, and no other change in the film's vibrations or edges. To see whether the glass itself had relaxed, each of r²SCAN's forms was undone and relaxed, which can miss a gain. A form one hop away wasn't, and may include one. It's the end of a hop that was recorded, and others may end lower. In, Ga and Zn count as bonded to O, F or N within 2.65, 2.35 and 2.5 Å, and to Cl within 0.35 more. Two anions are bonded within 2.1 Å, or 2.3 with Cl. A metal's count of O leaves out an added O₂. Its bond to O is broken or made if it passes that length by 0.15 Å on both sides. Coordinates are in Å from the middle of the defect's anions, or from the O that has most of a lone hole, as are a form's distances to the chosen site and to other forms. The film's change leaves out any atom that is added or taken out, with its bonds.", "film's_making": "The film is modelled by 8 cubic, periodic and stoichiometric cells of 168 atoms, with no surface and no hydrogen of their own. A learned potential cooled each from a melt, at 270 K/ps from 1,900 to 700 K, at no pressure. r²SCAN relaxed the cells to zero pressure, though a cube keeps a shear stress of about 1 GPa, and aged them: it put a vacancy (neutral, and +2) or a proton at each O, or a hydride beside each metal atom, relaxed, undid that and relaxed again, and kept any form that was over 0.04 eV lower with no O–O or metal–metal bond. A wider search can still find lower ones. A sputtered or ALD film isn't made so, and its structure may differ.", "known_errors": "At 30 sites of ten such defects in three compositions, r²SCAN's search was repeated with up to twice the starts and other random shakes. Of their 55 forms, 51 kept their energy within 0.05 eV. The other four differed by 0.3 to 0.5 eV (20 to 35% of r²SCAN's mean gap), two each way, so a search can miss a lower form. In cells four times as large, relaxed again in r²SCAN at the lower cutoff and with no new search, 55 formation energies moved by 0.13 eV, and 39 levels by 0.12 (root mean squares; both about 9% of that gap). Those of charged added O, of two holes and of two trapped electrons moved by up to 0.5. At the same structures, 16 r²SCAN levels differed in VASP by 0.04 eV, and 47 formation energies by 0.08 (root mean squares; 3 and 6% of that gap).", "lab_check": "No energy or level of this defect in an amorphous film was compared with a measurement, so those and their trends with composition are unchecked.", "cell": {"atoms": "In24 Ga24 Zn24 O96", "side_Å": 13.01, "film's_density_g/cm³": 5.75}, "site": "cell 3, site 101, an O that was chosen beside its cell's widest void", "cell's_gap_eV": {"r²SCAN": 1.24, "HSE06": 2.32, "DD-PBE0": 3.29, "HISS": 3.19, "HSE06, relaxed": 2.4}, "charges": [{"charge": "0", "starting_structures": "27", "it_is": "an N₂ molecule", "bonds": ["N–N at 1.093 Å"], "its_anions": [{"atom": "N", "its_metals_(and_how_many_O_each_has)": "none", "Bader_charge_e": -0.06}, {"atom": "N", "its_metals_(and_how_many_O_each_has)": "none", "Bader_charge_e": 0.01}], "from_the_chosen_site_Å": 3.05, "film's_change": {"furthest_move": "Zn by 0.67 Å", "move_over_0.5_Å": "1 Zn", "bonds_broken": "1 Zn–O", "bonds_made": "1 Zn–O"}, "atoms_within_3.5_Å_xyz": "N -0.46 -0.19 -0.21; N 0.46 0.19 0.21; O 0.37 2.94 0.88; O 0.03 -1.53 -2.70; O 0.27 0.08 3.10; In 1.27 1.81 2.40; O -0.41 -3.23 0.33; In -1.42 -0.13 -2.94; O 2.70 -0.03 -1.89; O 0.14 1.22 -3.07; In -2.38 -2.48 -0.25; Ga 1.43 -3.15 0.54", "its_own_atoms'_wavenumbers_cm⁻¹": [2404, 196, 157, 149, 95, 90], "formation_energy_eV": {"r²SCAN": -0.05, "HSE06": 0.24, "DD-PBE0": 0.22, "HISS": 0.16, "HSE06, relaxed": 0.24}, "to_add_for_a_free_energy_eV": {"against": "1 bar of N₂", "100 °C": 0.54}}], "note_on_the_runs": "A run of rough relaxations has up to four, with the time of all and the steps of the longest.", "run_times": ["rough r²SCAN relaxations of a search, in our DFT code, 8 runs (168 to 170 atoms): 154 to 2,078 s each on 4 vCPUs (AMD EPYC, Intel Xeon).", "relaxations with a learned potential, and not DFT (170 atoms): 6 s on one shared H100.", "r²SCAN relaxation and single point, in our DFT code, 3 runs (168 to 170 atoms): 244 to 638 s each on 8 vCPUs (AMD EPYC, Intel Xeon).", "single points in HSE06, DD-PBE0, HISS, with the search for lower states, in our DFT code (170 atoms): 49 s on one H100.", "HSE06 relaxation and single point, in our DFT code (170 atoms): 35 s on one H100.", "r²SCAN force constants by finite differences, in our DFT code, 2 runs (168 to 170 atoms): 227 to 719 s each on 8 vCPUs (AMD EPYC, Intel Xeon).", "the molecule N₂ in each method, with its modes, in our DFT code (2 atoms): 132 s on 8 vCPUs (AMD EPYC).", "rough r²SCAN relaxations of a search, in our DFT code (168 atoms): 48 s on 8 vCPUs (AMD EPYC).", "single points in HSE06, DD-PBE0, HISS, with the search for lower states, in our DFT code (168 atoms): 41 s on one H200.", "HSE06 relaxation and single point, in our DFT code (168 atoms): 22 s on one H200.", "single points in r²SCAN, HSE06, DD-PBE0, HISS, with the search for lower states, in our DFT code (168 atoms): 120 s on one H200.", "single points in HSE06, with the search for lower states, in our DFT code (168 atoms): 39 s on one H200."]}